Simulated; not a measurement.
{"material": "P4₂/m PdS(110) on Fm-3m Mg₂Sn(110)", "family": "junctions of semiconductors and insulators", "design": {"substrate": "Mg2Sn", "film": "PdS", "fit": 1}, "method": "One abrupt interface between two stoichiometric slabs in vacuum, at 0 K, with the film strained to the substrate. Indices are on the axes of each space group's standard setting. Each crystal was relaxed beforehand in r²SCAN+rVV10 in VASP. The learned potential PET-MAD ranked its faces and endings, and with D3 chose the arrangement, and but for magnetic metals and some other magnets set the film's thinning and inner displacements and each slab's far face, which DFT holds as they are. r²SCAN+rVV10 in our DFT code (PAW, 480 eV, dipole correction) relaxed up to 6 Å on each side of the interface, and the same atoms of each slab alone, for up to three pairs of endings. The values are those of the pair with the highest work of separation less the cost of its two cuts, which is the potential's less what the bare slabs gain in DFT. Band edges are those of the unstrained bulk crystals in HSE06, plus any spin–orbit shift from r²SCAN in VASP, lined up by the atoms' potentials in each slab's middle, and followed to the interface along any field there.", "check_against_measurements": {"summary": "The valence offsets were compared with published measurements on 103 pairs, whatever face was measured, and the conduction offsets on 40, many of them derived from measured gaps. They were 0.91 and 0.93 eV off (root mean square). Half of the valence offsets were within 0.38 eV, but 19 missed by over 1 eV, and the worst by 3.9 eV. Sorted afterwards, those with a face that is said to be made neutral by a partly filled plane, or with a warning of a field, did no better than predicting no change, and those with a gap of over 6 eV were about 1.2 eV off. The work and the dipole are unchecked. About a fifth of the library was added after this comparison: most of its magnets, ordered alloys and semimetals, every crystal of over 24 atoms, and those with Pr, Nd or a noble gas.", "properties": {"valence offset": {"bar": "missed, with a mean error in a change of 0.92 eV, against a bar of 0.35 and 1.76 for predicting no change", "least_change_taken_as_resolved": "0.95 eV"}, "conduction offset": {"bar": "missed, with a mean error in a change of 0.70 eV, against a bar of 0.35 and 1.42 for predicting no change", "least_change_taken_as_resolved": "0.95 eV"}}}, "known_limit": "Our DFT code often warns that a k-mesh, which is shifted off Γ, lacks the crystal's symmetry. For 107 bulk crystals with that warning, the HSE06 gaps were within 0.1 eV of VASP's. Its effect on the slabs is untested.", "warnings": ["Nothing tests how far the two crystals would react in time, or whether this interface could be grown. Other faces, endings or oxygen contents can give very different values."], "caution": "Some of these results are doubtful; see the notes after them.", "substrate": {"formula": "Mg2Sn", "space_group": "Fm-3m", "lattice_lengths_A": [6.737, 6.737, 6.737], "face": "(110)", "cells_in_the_ending": 1, "outer_planes_before_relaxing": "Mg₂Sn, Mg₂Sn at 2.4 Å", "on_the_relaxed_bare_face": "each element's outermost atom lies at a depth of 0.0 Å for Sn and 0.3 Å for Mg", "hse06_gap_eV": 0.04, "r2scan_rvv10_gap_without_spin_orbit_coupling_eV": 0.2, "spin_orbit_coupling_included": true, "bare_ionisation_energy_eV": 3.9, "bare_electron_affinity_eV": 3.86}, "film": {"formula": "PdS", "space_group": "P4_2/m", "lattice_lengths_A": [6.448, 6.448, 6.615], "face": "(110)", "cells_in_the_ending": 1, "outer_planes_before_relaxing": "PdS₂, Pd₂ at 1.2 Å, S₂ at 1.8 Å, Pd₂ at 2.3 Å (the cut goes through a plane of Pd₂S₄, and leaves it partly filled, with PdS₂)", "on_the_relaxed_bare_face": "each element's outermost atom lies at a depth of 0.0 Å for S and 0.3 Å for Pd", "note": "The lattice lengths are the unstrained crystal's, and the bare levels the strained film's.", "hse06_gap_eV": 0.88, "r2scan_rvv10_gap_without_spin_orbit_coupling_eV": 0.17, "spin_orbit_coupling_included": true, "bare_ionisation_energy_eV": 6.7, "bare_electron_affinity_eV": 5.81}, "fit": "1 cell of PdS(110) on 2 of Mg₂Sn(110), with [001] along [001], in 64.2 Å² and 140 atoms; the film is strained by +4.5% and +1.8% in the plane and −3.2% along its normal", "values": {"valence_offset_eV": -0.95, "conduction_offset_eV": -0.11, "work_of_separation_J_per_m2": 2.11, "shortest_distance_across_A": 2.37, "interface_dipole_eV": 1.84, "alignment": "a broken gap (type III), with the lower conduction edge in PdS and the higher valence edge in Mg₂Sn"}, "standard_errors": {"valence_offset_eV": 0.2, "conduction_offset_eV": 0.2, "interface_dipole_eV": 0.2}, "definitions": {"valence_offset_eV": "The film's valence edge less the substrate's.", "conduction_offset_eV": "The film's conduction edge less the substrate's.", "work_of_separation_J_per_m2": "The energy to part the interface into two relaxed slabs, with the film still strained.", "shortest_distance_across_A": "The shortest distance between an atom of the substrate and one of the film.", "interface_dipole_eV": "How far joining raises the film's levels against the substrate's, from where a common vacuum level puts them.", "standard_errors": "Rough allowances for tied endings, a field in a slab, charge in r²SCAN's bands or a semimetal's gap on the k-mesh. They aren't statistical, and leave out the method's own error."}, "search": ["the learned potential PET-MAD, with D3's dispersion, relaxed 32 placings, and has a work of separation of 2.18 J/m² for this one", "Mg₂Sn ends, before relaxing and in one cell of its face, in Mg₂Sn, Mg₂Sn at 2.4 Å", "PdS ends, before relaxing and in one cell of its face, in PdS₂, Pd₂ at 1.2 Å, S₂ at 1.8 Å, Pd₂ at 2.3 Å (the cut goes through a plane of Pd₂S₄, and leaves it partly filled, with PdS₂)"], "other_endings": [], "bonding": "shortest distance across 2.37 Å (S–Mg, the film's atom first); contacts within 1.17 times their covalent radii and 0.7 Å of both atoms' shortest: S–Mg 15.6 per nm² at 2.37–2.56 Å, Pd–Mg 18.7 per nm² at 2.64–2.94 Å, Pd–Sn 4.7 per nm² at 2.76–2.80 Å", "structure": {"cell_A": [[0.0, 6.737, 0.0], [-9.528, 0.0, 0.0], [0.0, 0.0, 57.6]], "symbols": "Mg Mg Sn Mg Mg Sn Mg Mg Sn Mg Mg Sn Mg Mg Sn Mg Mg Sn Mg Mg Sn Mg Mg Sn Mg Mg Sn Mg Mg Sn Mg Mg Sn Mg Mg Sn Mg Mg Sn Mg Mg Sn Mg Mg Sn Mg Mg Sn Mg Mg Sn Mg Mg Sn Mg Mg Sn Mg Mg Sn Pd S S Pd Pd S S Pd Pd S S Pd Pd S S Pd Pd S S Pd Pd S S Pd Pd S S Pd Pd S S Pd Pd S S Pd Pd S S Pd Pd S S Pd Pd S S Pd Pd S S Pd Pd S S Pd Pd S S Pd Pd S S Pd Pd S S Pd Pd S S Pd Pd S S Pd Pd S S Pd", "substrate_atoms": 60, "positions_from_the_learned_potential_A": [[-4.76, 4.91, 7.12], [-4.76, 1.83, 7.12], [-2.38, 3.37, 6.84], [-2.38, 1.73, 9.31], [-2.38, 5.0, 9.3], [-4.77, 0.0, 9.33], [-4.76, 5.05, 11.73], [-4.76, 1.68, 11.73], [-2.38, 3.37, 11.73], [-2.38, 1.68, 14.11], [-2.38, 5.05, 14.11], [-4.76, 0.0, 14.11], [-4.76, 5.05, 16.49], [-4.76, 1.68, 16.49], [-2.38, 3.37, 16.49], [-2.38, 1.68, 18.88], [-2.38, 5.05, 18.88], [-4.76, 0.0, 18.88], [-4.76, 5.05, 21.26], [-4.76, 1.68, 21.26], [-2.38, 3.37, 21.26], [-2.38, 1.68, 23.64], [-2.38, 5.05, 23.64], [-4.76, 0.0, 23.64], [-4.69, 5.01, 26.3], [-4.68, 1.68, 26.31], [-2.29, 3.36, 25.95], [-2.1, 1.84, 28.36], [-2.12, 4.94, 28.3], [-7.08, 6.71, 26.54], [-9.53, 4.91, 7.12], [-9.53, 1.83, 7.12], [-7.14, 3.37, 6.84], [-7.15, 1.73, 9.31], [-7.14, 5.0, 9.3], [-0.0, 0.0, 9.33], [0.0, 5.05, 11.73], [0.0, 1.68, 11.73], [-7.15, 3.37, 11.73], [-7.15, 1.68, 14.11], [-7.15, 5.05, 14.11], [0.0, 0.0, 14.11], [0.0, 5.05, 16.49], [0.0, 1.68, 16.49], [-7.15, 3.37, 16.49], [-7.15, 1.68, 18.88], [-7.15, 5.05, 18.88], [0.0, 0.0, 18.88], [0.0, 5.05, 21.26], [0.0, 1.68, 21.26], [-7.15, 3.37, 21.26], [-7.15, 1.68, 23.64], [-7.15, 5.05, 23.64], [0.0, 0.0, 23.64], [-9.5, 5.1, 25.96], [-9.49, 1.62, 26.03], [-7.1, 3.35, 26.16], [-7.12, 1.8, 28.99], [-7.08, 4.91, 29.01], [-9.3, 6.68, 28.67], [-2.78, 6.65, 49.9], [-4.14, 5.05, 50.76], [-4.14, 1.52, 50.76], [-5.66, 6.66, 49.76], [-3.26, 3.29, 49.46], [-7.0, 1.75, 49.28], [-7.0, 4.83, 49.28], [-9.16, 4.99, 48.57], [-9.16, 1.57, 48.57], [-1.98, 4.94, 48.26], [-1.98, 1.63, 48.26], [-5.86, 3.29, 47.9], [-3.42, 6.65, 47.35], [-5.03, 1.47, 46.56], [-5.03, 5.11, 46.57], [-6.8, 6.66, 46.53], [-2.1, 3.28, 46.55], [-8.58, 5.15, 46.38], [-8.59, 1.43, 46.38], [-0.65, 6.65, 45.49], [-7.83, 3.29, 45.22], [-2.07, 1.72, 44.8], [-2.07, 4.85, 44.81], [-4.41, 4.99, 44.31], [-4.41, 1.58, 44.31], [-6.75, 4.86, 43.8], [-6.75, 1.72, 43.8], [-0.99, 3.29, 43.39], [-8.17, 6.66, 43.13], [-0.21, 1.44, 42.16], [-0.21, 5.15, 42.16], [-2.03, 6.66, 42.1], [-6.79, 3.29, 42.1], [-3.84, 5.14, 42.04], [-3.84, 1.43, 42.04], [-5.41, 6.65, 41.08], [-3.06, 3.29, 40.81], [-6.83, 1.72, 40.39], [-6.83, 4.85, 40.39], [-9.17, 4.99, 39.9], [-9.17, 1.58, 39.89], [-1.98, 4.86, 39.39], [-1.99, 1.72, 39.39], [-5.75, 3.29, 38.98], [-3.41, 6.66, 38.72], [-4.98, 1.44, 37.75], [-4.97, 5.15, 37.75], [-6.79, 6.66, 37.69], [-2.03, 3.29, 37.69], [-8.6, 5.14, 37.63], [-8.6, 1.43, 37.63], [-0.65, 6.65, 36.67], [-7.83, 3.29, 36.4], [-2.07, 1.72, 35.98], [-2.07, 4.85, 35.98], [-4.41, 4.99, 35.48], [-4.41, 1.58, 35.48], [-6.75, 4.86, 34.98], [-6.75, 1.72, 34.98], [-0.99, 3.29, 34.57], [-8.14, 6.66, 34.34], [-0.15, 1.44, 33.39], [-0.16, 5.14, 33.38], [-1.96, 6.66, 33.32], [-6.77, 3.29, 33.25], [-3.77, 5.14, 33.25], [-3.77, 1.44, 33.25], [-5.29, 6.66, 32.26], [-2.95, 3.29, 32.03], [-6.71, 1.67, 31.53], [-6.72, 4.92, 31.54], [-9.1, 5.1, 31.03], [-9.08, 1.46, 31.05], [-1.87, 4.87, 30.67], [-1.86, 1.69, 30.71], [-5.39, 3.3, 30.29], [-3.32, 6.67, 30.01], [-4.57, 1.59, 28.85], [-4.58, 5.04, 28.86], [-9.23, 3.43, 27.96]], "relaxed_positions_A": [[-4.76, 4.91, 7.12], [-4.76, 1.83, 7.12], [-2.38, 3.37, 6.84], [-2.38, 1.73, 9.31], [-2.38, 5.0, 9.3], [-4.77, 0.0, 9.33], [-4.76, 5.05, 11.73], [-4.76, 1.68, 11.73], [-2.38, 3.37, 11.73], [-2.38, 1.68, 14.11], [-2.38, 5.05, 14.11], [-4.76, 0.0, 14.11], [-4.76, 5.05, 16.49], [-4.76, 1.68, 16.49], [-2.38, 3.37, 16.49], [-2.38, 1.68, 18.88], [-2.38, 5.05, 18.88], [-4.76, 0.0, 18.88], [-4.76, 5.05, 21.26], [-4.76, 1.68, 21.26], [-2.38, 3.37, 21.26], [-2.38, 1.68, 23.64], [-2.38, 5.05, 23.64], [-4.76, 0.0, 23.64], [-4.68, 5.01, 26.32], [-4.66, 1.68, 26.33], [-2.26, 3.36, 25.99], [-2.08, 1.82, 28.42], [-2.1, 4.96, 28.36], [-7.07, 6.72, 26.58], [-9.53, 4.91, 7.12], [-9.53, 1.83, 7.12], [-7.14, 3.37, 6.84], [-7.15, 1.73, 9.31], [-7.14, 5.0, 9.3], [-0.0, 0.0, 9.33], [0.0, 5.05, 11.73], [0.0, 1.68, 11.73], [-7.15, 3.37, 11.73], [-7.15, 1.68, 14.11], [-7.15, 5.05, 14.11], [0.0, 0.0, 14.11], [0.0, 5.05, 16.49], [0.0, 1.68, 16.49], [-7.15, 3.37, 16.49], [-7.15, 1.68, 18.88], [-7.15, 5.05, 18.88], [0.0, 0.0, 18.88], [0.0, 5.05, 21.26], [0.0, 1.68, 21.26], [-7.15, 3.37, 21.26], [-7.15, 1.68, 23.64], [-7.15, 5.05, 23.64], [0.0, 0.0, 23.64], [-9.47, 5.1, 25.97], [-9.47, 1.61, 26.02], [-7.09, 3.35, 26.2], [-7.07, 1.79, 29.07], [-7.04, 4.91, 29.08], [-9.27, 6.69, 28.75], [-2.77, 6.66, 49.97], [-4.13, 5.05, 50.84], [-4.13, 1.52, 50.84], [-5.65, 6.66, 49.83], [-3.25, 3.29, 49.54], [-6.99, 1.75, 49.35], [-6.99, 4.83, 49.35], [-9.15, 4.99, 48.65], [-9.15, 1.58, 48.65], [-1.97, 4.95, 48.34], [-1.97, 1.63, 48.34], [-5.85, 3.29, 47.97], [-3.41, 6.66, 47.43], [-5.02, 1.47, 46.64], [-5.02, 5.11, 46.64], [-6.79, 6.66, 46.6], [-2.09, 3.29, 46.62], [-8.58, 5.15, 46.46], [-8.58, 1.43, 46.46], [-0.64, 6.66, 45.56], [-7.82, 3.29, 45.29], [-2.06, 1.72, 44.88], [-2.06, 4.86, 44.88], [-4.4, 5.0, 44.38], [-4.4, 1.59, 44.38], [-6.74, 4.86, 43.88], [-6.74, 1.73, 43.88], [-0.98, 3.29, 43.47], [-8.16, 6.67, 43.2], [-0.2, 1.44, 42.23], [-0.2, 5.15, 42.24], [-2.02, 6.66, 42.18], [-6.78, 3.29, 42.17], [-3.83, 5.15, 42.12], [-3.83, 1.43, 42.11], [-5.4, 6.66, 41.15], [-3.05, 3.29, 40.88], [-6.82, 1.72, 40.47], [-6.82, 4.86, 40.47], [-9.16, 5.0, 39.97], [-9.17, 1.59, 39.97], [-1.98, 4.86, 39.47], [-1.98, 1.73, 39.46], [-5.75, 3.29, 39.06], [-3.4, 6.67, 38.79], [-4.97, 1.44, 37.82], [-4.97, 5.15, 37.83], [-6.78, 6.66, 37.76], [-2.02, 3.29, 37.76], [-8.59, 5.15, 37.7], [-8.6, 1.43, 37.7], [-0.64, 6.66, 36.74], [-7.82, 3.29, 36.47], [-2.06, 1.72, 36.06], [-2.06, 4.86, 36.06], [-4.4, 5.0, 35.56], [-4.4, 1.59, 35.56], [-6.74, 4.86, 35.05], [-6.74, 1.73, 35.05], [-0.98, 3.29, 34.64], [-8.14, 6.66, 34.41], [-0.13, 1.46, 33.44], [-0.13, 5.12, 33.43], [-1.93, 6.66, 33.37], [-6.76, 3.29, 33.31], [-3.76, 5.15, 33.31], [-3.76, 1.44, 33.32], [-5.29, 6.67, 32.33], [-2.93, 3.29, 32.08], [-6.7, 1.66, 31.59], [-6.71, 4.93, 31.6], [-9.08, 5.12, 31.06], [-9.06, 1.45, 31.08], [-1.86, 4.88, 30.73], [-1.85, 1.68, 30.77], [-5.34, 3.31, 30.36], [-3.31, 6.68, 30.05], [-4.54, 1.61, 28.88], [-4.56, 5.03, 28.88], [-9.17, 3.42, 28.02]], "largest_force_eV_per_A": 0.017}, "notes_on_the_results": {"warnings": ["r²SCAN all but closes Mg₂Sn's gap, so its edges are less sure.", "PdS's bare levels, and so the dipole, are those of its partly filled plane, and may be far from a real surface's. So may the line-up, where the crystals hardly bond.", "In r²SCAN's narrower gaps the two crystals' bands overlap, so charge that passes between them may make the offsets too small.", "The joined cell has rearranged, moving an atom of Sn in Mg₂Sn by 2.9 Å and an atom of Pd in PdS by 2.5 Å, and another search could end elsewhere.", "The crystals have begun to react or mix, and the values include that. These atoms have lost at least half of their shortest bonds to their own crystal, and are bonded to the other: 1 Pd of PdS (from S to Mg)."]}, "run_times": ["structure search with the learned potential PET-MAD and D3 (140 atoms): 354 s on 16 vCPUs (AMD EPYC).", "r²SCAN+rVV10 potentials and edges of a bulk crystal in our DFT code, 2 runs (3 to 16 atoms): 4 to 8 s each on 16 vCPUs (AMD EPYC, Intel Xeon).", "HSE06 band edges of a bulk crystal in our DFT code, 2 runs (3 to 16 atoms): 6 to 10 s each on 16 vCPUs (AMD EPYC).", "r²SCAN+rVV10 relaxation of a slab in our DFT code, 3 runs (60 to 140 atoms): 99 to 616 s each on 16 vCPUs (Intel Xeon).", "r²SCAN+rVV10 single point of a slab in our DFT code, 3 runs (60 to 140 atoms): 56 to 229 s each on 16 vCPUs (Intel Xeon)."]}